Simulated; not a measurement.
{"material": "Fm-3m SrTe(100) on I4/mmm Ba₂HfS₄(001)", "family": "junctions of semiconductors and insulators", "design": {"substrate": "Ba2HfS4", "film": "SrTe", "fit": 1}, "method": "One abrupt interface between two stoichiometric slabs in vacuum, at 0 K, with the film strained to the substrate. Indices are on the axes of each space group's standard setting. Each crystal was relaxed beforehand in r²SCAN+rVV10 in VASP. The learned potential PET-MAD ranked its faces and endings, and with D3 chose the arrangement, and but for magnetic metals and some other magnets set the film's thinning and inner displacements and each slab's far face, which DFT holds as they are. r²SCAN+rVV10 in our DFT code (PAW, 480 eV, dipole correction) relaxed up to 6 Å on each side of the interface, and the same atoms of each slab alone, for up to three pairs of endings. The values are those of the pair with the highest work of separation less the cost of its two cuts, which is the potential's less what the bare slabs gain in DFT. Band edges are those of the unstrained bulk crystals in HSE06, plus any spin–orbit shift from r²SCAN in VASP, lined up by the atoms' potentials in each slab's middle, and followed to the interface along any field there.", "check_against_measurements": {"summary": "The valence offsets were compared with published measurements on 103 pairs, whatever face was measured, and the conduction offsets on 40, many of them derived from measured gaps. They were 0.91 and 0.93 eV off (root mean square). Half of the valence offsets were within 0.38 eV, but 19 missed by over 1 eV, and the worst by 3.9 eV. Sorted afterwards, those with a face that is said to be made neutral by a partly filled plane, or with a warning of a field, did no better than predicting no change, and those with a gap of over 6 eV were about 1.2 eV off. The work and the dipole are unchecked. About a fifth of the library was added after this comparison: most of its magnets, ordered alloys and semimetals, every crystal of over 24 atoms, and those with Pr, Nd or a noble gas.", "properties": {"valence offset": {"bar": "missed, with a mean error in a change of 0.92 eV, against a bar of 0.35 and 1.76 for predicting no change", "least_change_taken_as_resolved": "0.95 eV"}, "conduction offset": {"bar": "missed, with a mean error in a change of 0.70 eV, against a bar of 0.35 and 1.42 for predicting no change", "least_change_taken_as_resolved": "0.95 eV"}}}, "known_limit": "Our DFT code often warns that a k-mesh, which is shifted off Γ, lacks the crystal's symmetry. For 107 bulk crystals with that warning, the HSE06 gaps were within 0.1 eV of VASP's. Its effect on the slabs is untested.", "warnings": ["Nothing tests how far the two crystals would react in time, or whether this interface could be grown. Other faces, endings or oxygen contents can give very different values."], "substrate": {"formula": "Ba2HfS4", "space_group": "I4/mmm", "lattice_lengths_A": [4.922, 4.922, 15.737], "face": "(001)", "cells_in_the_ending": 1, "outer_planes_before_relaxing": "S, Ba at 0.3 Å, HfS₂ at 2.6 Å", "on_the_relaxed_bare_face": "each element's outermost atom lies at a depth of 0.0 Å for S, 0.4 Å for Ba and 2.5 Å for Hf", "hse06_gap_eV": 1.62, "r2scan_rvv10_gap_without_spin_orbit_coupling_eV": 1.15, "spin_orbit_coupling_included": true, "bare_ionisation_energy_eV": 4.91, "bare_electron_affinity_eV": 3.28}, "film": {"formula": "SrTe", "space_group": "Fm-3m", "lattice_lengths_A": [6.679, 6.679, 6.679], "face": "(100)", "cells_in_the_ending": 1, "outer_planes_before_relaxing": "SrTe, SrTe at 3.3 Å", "on_the_relaxed_bare_face": "each element's outermost atom lies at a depth of 0.0 Å for Te and 0.1 Å for Sr", "note": "The lattice lengths are the unstrained crystal's, and the bare levels the strained film's.", "hse06_gap_eV": 2.2, "r2scan_rvv10_gap_without_spin_orbit_coupling_eV": 2.1, "spin_orbit_coupling_included": true, "bare_ionisation_energy_eV": 4.77, "bare_electron_affinity_eV": 2.57}, "fit": "1 cell of SrTe(100) on 1 of Ba₂HfS₄(001), with [01-1] along [010], in 24.2 Å² and 33 atoms; the film is strained by +4.2% and +4.2% in the plane and −1.2% along its normal", "values": {"valence_offset_eV": 1.03, "conduction_offset_eV": 1.61, "work_of_separation_J_per_m2": 0.95, "shortest_distance_across_A": 2.96, "interface_dipole_eV": 0.9, "alignment": "staggered (type II), with the lower conduction edge in Ba₂HfS₄ and the higher valence edge in SrTe"}, "standard_errors": {}, "definitions": {"valence_offset_eV": "The film's valence edge less the substrate's.", "conduction_offset_eV": "The film's conduction edge less the substrate's.", "work_of_separation_J_per_m2": "The energy to part the interface into two relaxed slabs, with the film still strained.", "shortest_distance_across_A": "The shortest distance between an atom of the substrate and one of the film.", "interface_dipole_eV": "How far joining raises the film's levels against the substrate's, from where a common vacuum level puts them."}, "search": ["the learned potential PET-MAD, with D3's dispersion, relaxed 32 placings, and has a work of separation of 0.97 J/m² for this one", "Ba₂HfS₄ ends, before relaxing and in one cell of its face, in S, Ba at 0.3 Å, HfS₂ at 2.6 Å", "SrTe ends, before relaxing and in one cell of its face, in SrTe, SrTe at 3.3 Å"], "other_endings": [], "bonding": "shortest distance across 2.96 Å (Sr–S, the film's atom first); contacts within 1.17 times their covalent radii and 0.7 Å of both atoms' shortest: Sr–S 4.1 per nm² at 2.96 Å, Te–Ba 4.1 per nm² at 3.39 Å", "structure": {"cell_A": [[4.922, 0.0, 0.0], [0.0, 4.922, 0.0], [0.0, 0.0, 53.76]], "symbols": "S Ba Hf S S Ba S S Ba Hf S S Ba S S Ba Hf S S Ba S Sr Te Sr Te Sr Te Sr Te Sr Te Sr Te", "substrate_atoms": 21, "positions_from_the_learned_potential_A": [[4.92, 4.92, 6.73], [2.46, 2.46, 7.15], [0.0, 4.92, 9.25], [2.46, 4.92, 9.29], [0.0, 2.46, 9.29], [2.46, 2.46, 11.52], [4.92, 4.92, 11.84], [2.46, 2.46, 14.6], [4.92, 4.92, 14.91], [2.46, 2.46, 17.15], [4.92, 2.46, 17.15], [2.46, 4.92, 17.15], [0.0, 0.0, 19.39], [2.46, 2.46, 19.71], [4.92, 4.92, 22.46], [2.46, 2.46, 22.78], [4.92, 4.92, 25.0], [2.46, 0.0, 25.01], [0.01, 2.46, 25.01], [2.46, 2.47, 27.18], [4.92, 0.0, 27.58], [2.46, 2.46, 46.91], [4.91, 0.0, 47.03], [4.92, 0.01, 43.73], [2.45, 2.46, 43.69], [2.45, 2.46, 40.42], [4.91, 4.92, 40.42], [4.91, 4.92, 37.12], [2.45, 2.46, 37.12], [2.46, 2.46, 33.83], [4.91, 0.0, 33.84], [4.92, 0.0, 30.48], [2.45, 2.46, 30.58]], "relaxed_positions_A": [[4.92, 4.92, 6.73], [2.46, 2.46, 7.15], [0.0, 4.92, 9.25], [2.46, 4.92, 9.29], [0.0, 2.46, 9.29], [2.46, 2.46, 11.52], [4.92, 4.92, 11.84], [2.46, 2.46, 14.6], [4.92, 4.92, 14.91], [2.46, 2.46, 17.15], [4.92, 2.46, 17.15], [2.46, 4.92, 17.15], [0.0, 0.0, 19.39], [2.46, 2.46, 19.71], [4.92, 4.92, 22.46], [2.46, 2.46, 22.78], [4.92, 4.92, 25.02], [2.46, 0.0, 25.02], [-0.0, 2.46, 25.02], [2.46, 2.46, 27.22], [4.92, -0.0, 27.58], [2.46, 2.46, 46.96], [4.92, 0.0, 47.09], [4.93, 0.0, 43.79], [2.46, 2.46, 43.75], [2.46, 2.46, 40.47], [4.92, 4.92, 40.47], [4.92, 4.92, 37.17], [2.46, 2.46, 37.17], [2.46, 2.46, 33.88], [4.92, -0.0, 33.87], [4.92, -0.0, 30.54], [2.46, 2.46, 30.6]], "largest_force_eV_per_A": 0.049}, "notes_on_the_results": {"warnings": ["In the slab of SrTe, the elements' potentials have shifted from the bulk's by amounts that differ by 0.28 eV, and their mean places its edges."]}, "run_times": ["structure search with the learned potential PET-MAD and D3 (33 atoms): 101 s on 16 vCPUs (AMD EPYC).", "r²SCAN+rVV10 potentials and edges of a bulk crystal in our DFT code, 2 runs (2 to 7 atoms): 7 to 10 s each on 16 vCPUs (AMD EPYC).", "HSE06 band edges of a bulk crystal in our DFT code, 2 runs (2 to 7 atoms): 7 to 9 s each on 16 vCPUs (AMD EPYC).", "r²SCAN+rVV10 relaxation of a slab in our DFT code, 3 runs (12 to 33 atoms): 20 to 71 s each on 16 vCPUs (AMD EPYC, Intel Xeon).", "r²SCAN+rVV10 single point of a slab in our DFT code, 3 runs (12 to 33 atoms): 7 to 47 s each on 16 vCPUs (AMD EPYC)."]}